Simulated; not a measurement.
{"formula": "Ra2NiCoS4", "space_group": "P4mm", "property": "plasma frequency and Fermi velocity", "method": {"name": "r²SCAN", "program": "The DFT code and BoltzTraP2 26.3.1", "known_error": "In our tests on 28 metals, its plasma frequencies missed the measured ones by 13% in the median and were mostly too high, most of all in the magnets Fe and FeSn, at 1.7 and 2.6 times the measured."}, "notes": ["BoltzTraP2 interpolated the bands from 244 irreducible k-points. The sums over the Fermi surface are at 300 K, without spin–orbit coupling, averaged over magnetic domains. The plasma frequency is Drude's, unscreened. All electrons are taken to have one mean free path λ, which isn't calculated. Correlations that make electrons heavier are left out.", "These are the figures of the magnetic order that is given, and can change much with that order.", "The remaining notes are on the crystal's structure and ground state.", "Nearly all the compounds of Ra from which the hull is built are copies of like elements' compounds, so a missing competing phase is likelier than usual.", "r²SCAN can give a metal moments that are too large, or that the real one lacks, and can choose the wrong order."], "caution": "Some of these results are doubtful; see the notes after them.", "values": {"plasma_frequency_eV": 0.74, "rms_fermi_velocity_1e5_m_per_s": 1.71, "resistivity_times_mean_free_path_1e-16_ohm_m2": 186, "lowest_plasma_frequency_eV": 0.46, "highest_plasma_frequency_eV": 0.84, "resistivity_times_mean_free_path_along_best_axis_1e-16_ohm_m2": 162, "resistivity_times_mean_free_path_along_worst_axis_1e-16_ohm_m2": 260}, "structure": {"cell": {"a": 4.619, "c": 9.038}, "sites": [["Ra", "1a", 0, 0, 0], ["Ra", "1b", 0.5, 0.5, 0.3961], ["Ni", "1a", 0, 0, 0.6136], ["Co", "1b", 0.5, 0.5, 0.7814], ["S", "1a", 0, 0, 0.3569], ["S", "1b", 0.5, 0.5, 0.0356], ["S", "2c", 0.5, 0, 0.6929]], "relaxed_in": "r²SCAN", "starting_structure": "a guess, made by putting other elements into another crystal's structure, with its cell estimated from like compounds, by learned potentials and a fit to DFT's volumes"}, "ground_state": {"method": "r²SCAN", "program": "dft", "energy_above_hull_meV_per_atom": 29, "magnetic_order": "antiferromagnetic"}, "notes_on_the_results": {"notes": ["The plasma frequency is 0.84 eV in the ab plane and 0.46 along c, with a root mean square of 0.74. On their own k-mesh, these sums have 0.17 states per eV and atom at the Fermi level.", "The resistivity times λ is 162 × 10⁻¹⁶ Ω m² in the ab plane and 260 along c, with a harmonic mean of 186.", "In this method it has few carriers, whose number rests on a slight overlap of the bands, so these figures are only rough.", "The remaining notes are on the crystal's structure and ground state.", "The ground state's bands, in r²SCAN, touch or overlap only slightly, and that functional can close a real gap.", "Spin–orbit coupling takes the ground state's density of states at the Fermi level from 0.17 to 0.29 per eV per atom."]}, "run_times": {"this_property": ["r²SCAN single point with band energies, 5 runs (16 atoms, 240 k-points, spin-polarised): from 4.8 min (bands at 45 k-points) to 7.8 min (bands at 320 k-points) on 16 vCPUs (Intel Xeon), summing to 33 min.", "BoltzTraP2, band interpolation and Boltzmann transport, 3 runs (16 atoms, 6 bands): from 2 s (45 irreducible k-points) to 3 s (244 irreducible k-points) on 4 vCPUs (AMD EPYC), summing to 7 s.", "Together these used 8.7 vCPU-hours."]}}